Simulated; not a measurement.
{"property": "ideal shear strength", "host": "GaAs", "host_structure": "zinc-blende", "load": "shear on (1 1 1) along [1 1 -2]", "guest": "C on 1 of 8 As sites", "cell": "Ga8As7C", "series": ["The ideal strength of zinc-blende GaAs in shear on (1 1 1) along [1 1 -2], with a guest on 1 of 8 As sites", "The ideal strength of zinc-blende GaAs in shear on (1 1 1) along [1 1 -2], by its share of C on As sites"], "definition": "The crystal's (1 1 1) planes, whose normal is z, are sheared evenly towards [1 1 -2], which is x, with its atoms and the other five stresses relaxed. The guests form an ordered, neutral superlattice, whether or not so much would dissolve. Its planes of guests can set the peak, so a random solution's strength may be quite different. The ideal strength is the first peak of the true stress against the engineering strain, along a path that keeps the cell's periodicity and the symmetry that the load leaves. It is an upper bound for a crystal with no defects, and real ones usually fail far below it.", "method": "r²SCAN, PBEsol and RPBE each relaxed the crystal and followed its own path, in VASP 6.6.1 (a patched build), in a cell of 16 atoms with 216 k-points and Gaussian smearing of 0.1 eV. All values are from plane waves to 600 eV and the PAW datasets Ga_h, As_d and C_GW_new. Stresses were corrected for the basis's Pulay stress. An optimiser of ours relaxed whatever the load's symmetry leaves free, until what was left should change the stress by about 1% or 0.02 GPa, though a point, even the peak, can be some 6% high where the crystal is about to give way. The highest point was then nudged, within that symmetry, and relaxed again more tightly. A fall of under 2% or 0.1 GPa isn't counted as a peak. The peak is the highest calculated point, so its strain can be off by half a step, and its stress can be about 2% low. HSE06 is a single point at r²SCAN's peak, on 8 k-points. Its stress is the slope of its energy along that path, with r²SCAN's change to the finer mesh added, so it only estimates its own peak. The runs had no spin, and at the highest stress a start from parallel moments found no lower state. With no load, the cell was also relaxed from a shake, which found nothing over 0.015 eV lower. It was then relaxed with each unlike bond of the guest pulled open by 1 Å, which found nothing over 0.01 eV lower. The pure host's path, on its own usual k-mesh, was tested near its highest stress, and further back if it was unstable there. The test took the phonons by finite displacements (Phonopy), at the 16 wavevectors of a supercell of 32 atoms with 64 k-points, and long waves in every direction from the elastic constants under that stress. It misses instabilities at other wavevectors, and any that has healed by that strain. Wavevectors are in the conventional cell's reciprocal vectors. Gaps are those on the k-mesh. There is no spin–orbit coupling, zero-point motion or temperature.", "known_errors": "Values of this sort haven't been checked against measurements. In a sample of cases, a finer k-mesh with less smearing moved most peaks by under 1%, but several metals' by up to 7%. Where a curve pauses, the mesh can also decide whether that pause counts as the first peak, and so change the value severalfold. Single points in a second code, our DFT code, on the same structures gave most peak stresses within 2%, and all over 1 GPa within 6%. Where PBEsol's peak was estimated in the same way as HSE06's, as a test, it missed that functional's own by 1% at the median, but by over 10% in a few cases. With free carriers the first slope is less certain than the peak. On the finer mesh with less smearing it rose by 6% with B in Si, though it didn't move with Si in AlN.", "doubts": ["Some of these results are doubtful; see the notes after them."], "peak_stress_GPa": {"r2SCAN": 6.06, "PBEsol": 4.92, "RPBE": 4.9, "HSE06": 6.26}, "agreement": "The methods span 1.36 GPa, or 25% of their mean size.", "strain_at_the_peak_percent": {"r2SCAN": 30.6, "PBEsol": 28.0, "RPBE": 28.4}, "how_the_path_ends": {"r2SCAN": "The stress falls steeply or the crystal gives way between the peak and a strain of 31.5%.", "PBEsol": "The stress passes through a smooth peak.", "RPBE": "The stress falls steeply or the crystal gives way between the peak and a strain of 28.9%."}, "earlier_instability": "Whether a distortion that the path forbids sets in earlier wasn't tested. In r²SCAN, in the pure host, no tested phonon or long wave is clearly unstable at a strain of 28.0%, where the stress is 97% of its highest.", "pure_host_peak_stress_on_the_same_k_points_GPa": {"r2SCAN": 6.35, "PBEsol": 5.04, "RPBE": 5.3}, "change_from_the_pure_host_percent": {"r2SCAN": -4.7, "PBEsol": -2.4, "RPBE": -7.5}, "agreement_on_the_change": "The methods agree on the sign. They span 5.1 percentage points, or 105% of their mean size.", "unstrained_crystal": {"space_group": "F-43m (216)", "conventional_cell_to_which_the_indices_refer_as_a_mean_over_the_supercell": {"r2SCAN": {"a_ang": 5.53}, "PBEsol": {"a_ang": 5.518}, "RPBE": {"a_ang": 5.656}}, "volume_that_the_guest_adds_good_to_about_1_r2SCAN_ang3": -26.3, "structure_r2SCAN": {"cell_ang": [[-2.258, 3.91, 6.386], [-2.258, -3.91, 6.386], [4.515, 0.0, 6.386]], "atoms_ang": ["Ga 0.000 0.000 0.330", "Ga 1.946 0.000 3.083", "As 2.298 0.000 5.559", "Ga -0.973 -1.686 3.083", "As -1.149 -1.990 5.559", "Ga 1.109 -1.921 6.400", "As 1.149 -1.990 8.809", "Ga -0.973 1.686 3.083", "As -1.149 1.990 5.559", "Ga 1.109 1.921 6.400", "As 1.149 1.990 8.809", "Ga -2.218 0.000 6.400", "As -2.298 0.000 8.809", "Ga 0.000 0.000 9.536", "As 0.000 0.000 11.973", "C 0.000 0.000 2.395"]}}, "path_r2SCAN": {"columns": ["strain_percent", "stress_GPa", "energy_meV_per_atom", "volume_change_percent", "strain_along_z_percent", "the_Ga–As_bond_that_stretches_most_ang", "gap_eV"], "rows": ["0.0 | 0.0 | 0.0 | 0.0 | 0.0 | 2.501 | 0.0", "1.4 | 0.46 | 0.4 | 0.0 | 0.0 | 2.508 | 0.0", "3.5 | 1.13 | 2.6 | 0.0 | 0.0 | 2.518 | 0.0", "7.0 | 2.16 | 10.3 | -0.1 | -0.1 | 2.537 | 0.0", "10.5 | 3.12 | 22.7 | -0.2 | -0.1 | 2.559 | 0.0", "14.0 | 3.96 | 39.5 | -0.4 | -0.1 | 2.585 | 0.0", "17.5 | 4.66 | 60.0 | -0.6 | -0.1 | 2.61 | 0.0", "21.0 | 5.23 | 83.7 | -0.9 | -0.2 | 2.645 | 0.0", "24.5 | 5.67 | 109.9 | -1.3 | -0.2 | 2.684 | 0.0", "28.0 | 5.98 | 137.9 | -1.7 | -0.3 | 2.728 | 0.0", "29.8 | 6.04 | 152.0 | -1.8 | -0.4 | 2.816 | 0.0", "30.6 | 6.06 | 159.1 | -1.9 | -0.4 | 2.855 | 0.0", "31.5 | 5.54 | 163.8 | -1.6 | -0.2 | 3.139 | 0.0"]}, "path_PBEsol_strain_percent_and_stress_GPa": "0.0 0.0; 1.4 0.41; 3.5 1.0; 7.0 1.91; 10.5 2.75; 14.0 3.46; 17.5 4.03; 21.0 4.47; 24.5 4.77; 28.0 4.92; 31.5 4.9; 35.0 3.95", "path_RPBE_strain_percent_and_stress_GPa": "0.0 0.0; 1.4 0.38; 3.5 0.94; 7.0 1.82; 10.5 2.63; 14.0 3.33; 17.5 3.91; 21.0 4.37; 24.5 4.71; 27.2 4.86; 28.0 4.9; 28.4 4.9; 28.9 4.66", "at_the_highest_stress_r2SCAN": {"space_group": "Cm (8)", "stresses_xx_yy_zz_yz_xz_xy_GPa_tension_positive": [-0.01, 0.01, 0.0, 0.0, 6.06, 0.0], "bonds_in_the_cell_with_their_lengths_unstrained_and_here_ang": ["1 Ga–As: 2.50 to 2.85", "1 Ga–As: 2.50 to 2.66", "2 Ga–As: 2.44 to 2.53", "2 Ga–As: 2.41 to 2.48", "2 Ga–As: 2.50 to 2.57", "2 Ga–As: 2.41 to 2.47", "2 Ga–As: 2.50 to 2.56", "7 more sets", "2 Ga–C: 2.06 to 2.04", "2 Ga–As: 2.50 to 2.47", "2 Ga–As: 2.50 to 2.45"], "structure": {"cell_ang": [[-0.177, 4.075, 6.359], [-0.177, -4.075, 6.359], [6.222, 0.0, 6.359]], "atoms_ang": ["Ga 0.175 0.000 0.404", "Ga 2.660 0.000 2.915", "As 4.132 0.000 5.361", "Ga -0.068 -1.749 3.159", "As 0.725 -2.042 5.575", "Ga 3.077 -1.934 6.322", "As 3.735 -2.044 8.708", "Ga -0.068 1.749 3.159", "As 0.725 2.042 5.575", "Ga 3.077 1.934 6.322", "As 3.735 2.044 8.708", "Ga -0.153 0.000 6.486", "As 0.411 0.000 8.876", "Ga 2.777 0.000 9.530", "As 3.735 0.000 11.876", "C 0.663 0.000 2.415"]}}, "gaps_there_on_HSE06's_mesh_eV": {"HSE06": 0.0, "r2SCAN": 0.0}, "notes_on_the_results": {"doubts": ["HSE06's estimate is rough, since on its coarser k-mesh the same estimate of r²SCAN's own stress is 14% off."]}, "run_times": ["r²SCAN relaxation of the crystal, in VASP, 2 runs (2 atoms): 92 to 220 s each on 16 vCPUs (AMD EPYC).", "r²SCAN relaxations of the crystal with its guest, in VASP (16 atoms): 2,181 s on 32 vCPUs (AMD EPYC).", "r²SCAN relaxation of the crystal, in VASP (16 atoms): 17,880 s on 32 vCPUs (AMD EPYC).", "r²SCAN relaxations along the path, in VASP, 17 runs (16 atoms): 1,258 to 4,697 s each on 32 vCPUs (AMD EPYC, Intel Xeon).", "r²SCAN relaxations along the path, in VASP, 9 runs (2 atoms): 674 to 1,684 s each on 16 vCPUs (AMD EPYC).", "r²SCAN phonons and stiffness of the unstrained crystal, in VASP (32 atoms): 3,883 s on 32 vCPUs (AMD EPYC).", "r²SCAN phonons and stiffness of the strained crystal, in VASP (32 atoms): 16,834 s on 32 vCPUs (AMD EPYC).", "r²SCAN single point at the peak, and a trial of moments, in VASP (16 atoms): 1,699 s on 32 vCPUs (AMD EPYC).", "HSE06 single point at the peak, in VASP (16 atoms): 1,937 s on 32 vCPUs (Intel Xeon).", "r²SCAN single point at the peak, in VASP (16 atoms): 602 s on 32 vCPUs (Intel Xeon).", "PBEsol relaxation of the crystal, in VASP (16 atoms): 143 s on 32 vCPUs (AMD EPYC).", "PBEsol relaxations along the path, in VASP, 4 runs (16 atoms): 704 to 2,455 s each on 32 vCPUs (AMD EPYC, Intel Xeon).", "PBEsol relaxation of the crystal, in VASP (2 atoms): 13 s on 16 vCPUs (AMD EPYC).", "PBEsol relaxations along the path, in VASP (2 atoms): 571 s on 16 vCPUs (AMD EPYC).", "RPBE relaxation of the crystal, in VASP (16 atoms): 312 s on 32 vCPUs (AMD EPYC).", "RPBE relaxations along the path, in VASP, 8 runs (16 atoms): 1,237 to 2,444 s each on 32 vCPUs (AMD EPYC, Intel Xeon).", "RPBE relaxation of the crystal, in VASP (2 atoms): 30 s on 16 vCPUs (AMD EPYC).", "RPBE relaxations along the path, in VASP (2 atoms): 781 s on 16 vCPUs (AMD EPYC)."]}